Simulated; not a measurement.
{"series": "Adsorption of the hydrides of C, N, O and F on W(110), with half a layer of O in threefold hollows (2×1), beyond DFT", "what_changes": "the element", "about": "These values are gathered from the members' own records, and the series may have further members that aren't given here. A pair of members is compared in the methods that have both. The methods disagree on it if two put it in opposite orders, each by more than any stated margin, and it's otherwise too close to tell if one is within that margin. Signs are counted likewise. A percentage is null where the mean size is within the margin. Agreement between methods doesn't show that they're right.", "quantities": [{"quantity": "adsorption energy, in eV", "methods_and_checks": ["Plane-wave PAW DFT, with one adsorbate in a periodic slab's cell. A learned potential proposed the poses, r²SCAN+rVV10 relaxed the best, and the other functionals took its lowest structure, which they relaxed again on metals and left as it was elsewhere, so another form may be lower in them. Each value is for the lowest structure found in which the adsorbate stays whole, counted from the clean slab and the free adsorbate, and is negative for binding. A member that reacted in every start, or in effect in its lowest structure, is missing. Reactions weren't searched for and no barrier was calculated, so a member with no remark on a lower product may be only metastable too. Members can also differ in their cell, as each one's coverage shows, and unlike surfaces in their slab's thickness and in how fully they're ended. The methods beyond DFT are single points on r²SCAN+rVV10's structures. The RPA takes the whole slab and PBEsol's orbitals, and rSE adds renormalised single excitations. A CCSD(T)-corrected value is RPA+rSE's on the slab, or failing that r²SCAN+rVV10's, plus CCSD(T)'s difference from it on a capped cluster."], "members": [{"member": "NH3", "note": "0.9 per nm²; N bonded to the surface's W at 2.29 Å; in r²SCAN+rVV10 its class is unchecked against measurements; in RPA its class is unchecked against measurements", "RPA": -1.09, "r²SCAN+rVV10": -1.2, "rev-vdW-DF2": -1.1, "vdW-DF2": -0.87, "RPBE": -0.57}, {"member": "H2O", "note": "0.9 per nm²; O bonded to the surface's W at 2.29 Å; in r²SCAN+rVV10 its class is unchecked against measurements; in RPA its class is unchecked against measurements", "RPA": -0.56, "r²SCAN+rVV10": -0.74, "rev-vdW-DF2": -0.63, "vdW-DF2": -0.49, "RPBE": -0.18}, {"member": "HF", "note": "0.9 per nm²; F bonded to the surface's W at 2.41 Å, hydrogen-bonded; in r²SCAN+rVV10 its class is unchecked against measurements; in RPA its class is unchecked against measurements", "RPA": -0.18, "r²SCAN+rVV10": -0.43, "rev-vdW-DF2": -0.32, "vdW-DF2": -0.31, "RPBE": -0.14}], "agreement": {"margin": 0.05, "all methods": {"on_each_member's_sign": {"agree": 3, "disagree": 0}, "on_each_pair's_order": {"agree": 2, "disagree": 0, "too_close_to_tell": 1}}, "r²SCAN+rVV10 against RPA": {"on_each_member's_sign": {"agree": 3, "disagree": 0}, "on_each_pair's_order": {"agree": 3, "disagree": 0}, "mean_difference": -0.18, "mean_absolute_difference_as_percent_of_the_mean_size": 29.5, "mean_absolute_difference_in_changes_between_members_as_percent_of_their_mean_size": 15.4}, "rev-vdW-DF2 against RPA": {"on_each_member's_sign": {"agree": 3, "disagree": 0}, "on_each_pair's_order": {"agree": 3, "disagree": 0}, "mean_difference": -0.0733, "mean_absolute_difference_as_percent_of_the_mean_size": 12.0, "mean_absolute_difference_in_changes_between_members_as_percent_of_their_mean_size": 14.3}, "vdW-DF2 against RPA": {"on_each_member's_sign": {"agree": 3, "disagree": 0}, "on_each_pair's_order": {"agree": 3, "disagree": 0}, "mean_difference": 0.0533, "mean_absolute_difference_as_percent_of_the_mean_size": 23.0, "mean_absolute_difference_in_changes_between_members_as_percent_of_their_mean_size": 38.5}, "RPBE against RPA": {"on_each_member's_sign": {"agree": 3, "disagree": 0}, "on_each_pair's_order": {"agree": 2, "disagree": 0, "too_close_to_tell": 1}, "mean_difference": 0.313, "mean_absolute_difference_as_percent_of_the_mean_size": 51.4, "mean_absolute_difference_in_changes_between_members_as_percent_of_their_mean_size": 52.7}}}]}